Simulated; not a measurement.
{"title": "Diffusion of Be through hexagonal MoC, as an interstitial", "series": ["Be in conducting carbides, between the sites", "Guests in hexagonal MoC, between the sites"], "method": "Plane-wave PAW DFT in our DFT code, in a neutral periodic cell of the ideal crystal, of fixed size, at 0 K, with no zero-point energy or spin–orbit coupling. The learned potentials PET-MAD-S 1.6 and PET-OMat-S 1.0 proposed starting structures, and give none of the values. r²SCAN relaxed them with quicker settings: a 2×2×2 k-mesh, a smearing of 0.2 eV, coarser grids, larger cores for a host's late metals, and plane waves that fade out around 390 eV. r²SCAN's energies are single points at those structures, on a 6×6×6 mesh (interpolated from a coarser one) with that cutoff at 450 eV and a search for lower electronic and magnetic states, and are extrapolated from a smearing of 0.1 eV to none. PBEsol, RPBE and optB86b-vdW gave single points on the coarse mesh, with spin only where r²SCAN has moments and with those structures stretched to each one's own lattice, and take r²SCAN's correction for the mesh.", "search": "As the barrier was high, each potential led a search of its own. In the one that is kept, the potential found 5 forms and tried 32 paths between them. Over both, r²SCAN made 34 relaxations, screened the saddles that could matter by single points, and made 21 climbing-image elastic bands, from bent starts. No saddle's vibrations were calculated. The search lets the guest push out a host atom that stays near, but adds no other defect to the ideal crystal. This is diffusion through the perfect lattice, while in a real film grain boundaries are often much faster.", "definitions": "The migration barrier is the highest saddle of the lowest path found on which the guest can travel without end, over the defect's lowest form. The highest saddle over the guest's own element is the solution energy plus the barrier. The guest comes from hexagonal close-packed Be. The host's formation energy takes its carbon from diamond. A relaxation volume is by how much the defect would swell the crystal at a fixed shape (which the bulk modulus also assumes), and directions are on the conventional cell's three axes.", "known_errors": "Interstitials' barriers in compounds haven't been checked against measurements. In tests, a final mesh 1.6 times as dense moved 9 barriers by 0.01 eV on average (0.4% of their size, and 0.03 eV at most), and 21 vacancies' formation energies by 0.03 eV on average (1.4% of their size, and 0.13 eV at most). Cells of twice the size moved 14 barriers by 0.09 eV on average (3.0% of their size, and 0.39 eV at most), and 12 vacancies' formation energies by 0.07 eV on average (2.3% of their size, and 0.29 eV at most). VASP in our DFT code's place moved 7 barriers by 0.01 eV on average (0.3% of their size, and 0.02 eV at most), and 4 vacancies' formation energies by 0.01 eV on average (0.3% of their size, and 0.02 eV at most). The search can miss a lower path or form. Of 53 routes that a test searched again, twice as hard and with other potentials, 4 ended with a saddle or a resting form over 0.1 eV lower, and 2 with one that much higher, by up to 23% of the barrier. ", "host": {"name": "hexagonal MoC", "structure": "WC type", "space_group": "P-6m2 (187)", "r²SCAN lattice constants, Å": [2.912, 2.912, 2.817], "r²SCAN bulk modulus, GPa": 365, "supercell": "128 sites, at least 11.27 Å from their images", "formation energy, eV per atom": {"r²SCAN": -0.21, "PBEsol": -0.23, "RPBE": -0.18, "optB86b-vdW": -0.23}, "r²SCAN mean Bader charges, e": {"Mo": 1.34, "C": -1.34}, "r²SCAN chemical potentials, in eV from the pure elements'": {"Mo-rich": {"Mo": 0.0, "C": -0.43}, "C-rich": {"Mo": -0.43, "C": 0.0}}}, "values": {"migration barrier, eV": {"r²SCAN": 4.66, "PBEsol": 4.35, "RPBE": 4.26, "optB86b-vdW": 4.39}, "solution energy, eV": {"r²SCAN": 0.4, "PBEsol": 0.4, "RPBE": 0.46, "optB86b-vdW": 0.42}, "highest saddle over the guest's own element, eV": {"r²SCAN": 5.06, "PBEsol": 4.75, "RPBE": 4.71, "optB86b-vdW": 4.81}, "directions": "That barrier is for travel within the (0 0 1) plane or any equivalent.", "migration barrier in all three dimensions (an upper bound), eV": {"r²SCAN": 6.03, "PBEsol": 6.12, "RPBE": 5.79, "optB86b-vdW": 5.91}, "agreement": "r²SCAN, PBEsol, RPBE and optB86b-vdW put the migration barrier from 4.26 to 4.66 eV, a spread of 9% of r²SCAN's value."}, "rates": {"about": "Each is log₁₀ of a rate in s⁻¹, as ν exp(−E/kT) with that functional's energy. ν is 20 THz, the frequency in a sine-shaped well of the limiting hop's r²SCAN height, length and mass. That leaves out the entropy and the number of equivalent hops, which can add two or more decades, and an error of 0.1 eV is 0.75 decades at 400 °C.", "one interstitial's passages over the highest saddle": {"100 °C": {"r²SCAN": -49.6, "PBEsol": -45.5, "RPBE": -44.2, "optB86b-vdW": -46.0}, "400 °C": {"r²SCAN": -21.6, "PBEsol": -19.3, "RPBE": -18.6, "optB86b-vdW": -19.5}, "800 °C": {"r²SCAN": -8.6, "PBEsol": -7.1, "RPBE": -6.7, "optB86b-vdW": -7.3}}}, "the lowest form, in r²SCAN": {"form": "The guest lies off the sites, 1.68 Å from the nearest.", "guest's nearest atoms' distances, Å": {"C": [1.71, 1.71, 1.72]}, "guest's Bader charge, e": 1.46, "guest's Bader volume, Å³": 1.7, "guest's moment, μB": 0.0, "relaxation volume, Å³": 5.9, "atoms around the guest (x y z from it, Å)": "C -1.48 0.86 0.00; C 1.48 0.86 0.00; C 0.00 -1.72 0.00; Mo -1.50 -0.87 -1.45; Mo 0.00 1.73 -1.45; Mo 1.50 -0.87 -1.45; Mo -1.50 -0.87 1.45; Mo 0.00 1.73 1.45; Mo 1.50 -0.87 1.45; C 0.00 -1.69 -2.82; C 0.00 -1.69 2.83; C -1.46 0.85 -2.83; C 1.46 0.85 -2.83; C -1.46 0.85 2.83; C 1.46 0.85 2.83; C -2.92 -1.69 0.00; C 2.92 -1.69 0.00; C 0.00 3.38 0.00"}, "the highest saddle, in r²SCAN": {"on a hop in which": "an atom of C moves 1.65 Å and the guest moves 1.65 Å", "guest's nearest atoms' distances, Å": {"C": [1.77, 2.26, 2.27], "Mo": [2.16, 2.16, 2.18, 2.18]}, "guest's Bader charge, e": 1.45, "guest's Bader volume, Å³": 2.0, "guest's moment, μB": 0.0, "relaxation volume, Å³": 8.3, "atoms around the guest (x y z from it, Å)": "C -0.48 1.71 0.00; Mo -0.72 -1.42 -1.47; Mo -0.72 -1.42 1.47; Mo 0.88 1.27 -1.54; Mo 0.88 1.27 1.54; C 2.22 0.37 0.00; C 0.74 -2.14 0.00; Mo -2.13 1.23 1.41; Mo -2.13 1.23 -1.41; C -0.68 0.35 -2.82; C -0.68 0.35 2.82; Mo 2.22 -1.32 -1.41; Mo 2.22 -1.32 1.41; C 0.71 2.85 0.00; C -2.14 -2.18 0.00"}, "path": {"about": "Energies here are r²SCAN's with the quicker settings, over form A, which is the lowest with the final ones. These hops can be repeated without end, and each round advances the guest by 2.91 Å along [1 0 0] on average.", "forms": {"A": {"energy, eV": 0.0, "form": "The guest lies off the sites, 1.68 Å from the nearest."}, "B": {"energy, eV": 3.64, "form": "The guest is on a site of C, 0.03 Å from its centre. An atom of C (1.7 Å from the guest) lies off the sites, 1.63 Å from an atom of C."}}, "hops": [{"from": "A", "to": "B", "in which": "an atom of C moves 1.65 Å and the guest moves 1.65 Å", "top, eV": 4.66}, {"from": "B", "to": "A", "in which": "an atom of C moves 1.65 Å and the guest moves 1.65 Å", "top, eV": 4.66}]}, "run_times": ["r²SCAN relaxation of the perfect supercell, in our DFT code (128 atoms): 54 s on 16 vCPUs (AMD EPYC).", "r²SCAN single points at the full cutoff, on the fine mesh with a search for lower electronic states, and on the coarse mesh, in our DFT code (128 atoms): 450 s on 16 vCPUs (AMD EPYC).", "single points in PBEsol, RPBE, optB86b-vdW, in our DFT code (128 atoms): 96 s on 8 vCPUs (AMD EPYC).", "relaxations of a reference crystal or molecule in each functional, in our DFT code, 8 runs (1 to 8 atoms): 5 to 18 s each on 8 vCPUs (AMD EPYC, Intel Xeon).", "a search for forms and paths with the learned potential PET-OMat-S 1.0, which only proposes structures (129 atoms): 789 s on 8 vCPUs (AMD EPYC).", "a stretch of the search for the lowest path, which is many r²SCAN relaxations and elastic bands, in our DFT code, 2 runs (129 atoms): 214 to 241 s each on one H100.", "a search for forms and paths with the learned potential PET-MAD-S 1.6, which only proposes structures (129 atoms): 1,976 s on 8 vCPUs (Intel Xeon).", "r²SCAN single points at the full cutoff, on the fine mesh with a search for lower electronic states, and on the coarse mesh, in our DFT code, 3 runs (129 atoms): 28 to 43 s each on one H100.", "single points in PBEsol, RPBE, optB86b-vdW, in our DFT code (129 atoms): 19 s on one H100."]}